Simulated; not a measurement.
{"series": "Al clusters on bare TiN(111), ending in Ti", "what_changes": "the number of atoms", "about": "These values are gathered from the members' own records, and the series may have further members that aren't given here. A pair of members is compared in the methods that have both. The methods disagree on it if two put it in opposite orders, each by more than any stated margin, and it's otherwise too close to tell if one is within that margin. Signs are counted likewise. A percentage is null where the mean size is within the margin. Agreement between methods doesn't show that they're right.", "quantities": [{"quantity": "binding of the last atom, against a lone adatom, in eV", "methods_and_checks": ["Slab DFT in our DFT code, on the lowest flat and heaped clusters that a search with learned potentials and DFT found. Each semilocal method relaxed those, and any hybrid's or VASP's values are single points. A positive binding is a gain. One that breaks or much stretches a bond of the slab counts as reacted, and is used only where no other was found, or where most clusters react. A cluster is heaped if an atom sits on top of others, or stands over 1.2 Å above one and clearly further from the slab, so an upright one counts. Any other is called flat, and can be tilted, puckered or even three-dimensional. Either may be a saddle. This method missed our own marks against measurements. In r²SCAN+rVV10, dimers' binding on metals had a median error of 47% (0.09 eV; always guessing the measured median gives 34%), too strong in 6 of 14, with the right sign in 10 of 11 changes over 0.1 eV. Lone atoms' binding, nearly all on metals, had a median error of 26% (0.53 eV; always guessing the measured median gives 15%), too strong in 21 of 26, with the right sign in 48 of 62 changes over 0.1 eV. Whether the flat cluster of six is the lower gave the observed wetting in 50 of 59 pairs, and wrongly said 'wets' in 9 and 'does not wet' in 0, while guessing that metals alone are wetted gets 50. No nitride, silica or passivated face was among these. The search can miss a form's lowest cluster, and the slab, its mesh or a sheet's cell can be too small. A search of twice the effort from another seed, on 25 random pairs whose surface mostly stays intact, ended over 0.1 eV lower for 8 of 129 structures and as much higher for 1 (by at most 1.2 eV, or 11% of that one's binding against free atoms). It found 6 forms that the first hadn't, and missed 3. With a denser mesh (and a metal one layer thicker) or a wider sheet, the binding per atom of 12 clusters of four against free atoms moved by at most 0.09 eV (2%). Heaped less flat moved by at most 0.11 eV (10% of its mean size), but for one case whose new search missed the lowest heap, by 2.0 eV."], "members": [{"member": "2 atoms", "note": "Its own record lists doubts.", "PBEsol": 0.39, "r²SCAN+rVV10": 0.35, "RPBE": 0.34}, {"member": "3 atoms", "note": "Its own record lists doubts.", "PBEsol": 0.94, "r²SCAN+rVV10": 0.92, "RPBE": 0.83}, {"member": "4 atoms", "note": "Its own record lists doubts.", "PBEsol": 0.51, "r²SCAN+rVV10": 0.49, "RPBE": 0.44}, {"member": "5 atoms", "note": "Its own record lists doubts.", "PBEsol": 1.01, "r²SCAN+rVV10": 1.01, "RPBE": 0.94}, {"member": "6 atoms", "note": "Its own record lists doubts.", "PBEsol": 1.01, "r²SCAN+rVV10": 1.01, "RPBE": 0.95}], "agreement": {"margin": 0.05, "all methods": {"on_each_member's_sign": {"agree": 5, "disagree": 0}, "on_each_pair's_order": {"agree": 9, "disagree": 0, "too_close_to_tell": 1}}, "r²SCAN+rVV10 against PBEsol": {"on_each_member's_sign": {"agree": 5, "disagree": 0}, "on_each_pair's_order": {"agree": 9, "disagree": 0, "too_close_to_tell": 1}, "mean_difference": -0.016, "mean_absolute_difference_as_percent_of_the_mean_size": 2.1, "mean_absolute_difference_in_changes_between_members_as_percent_of_their_mean_size": 5.7}, "RPBE against PBEsol": {"on_each_member's_sign": {"agree": 5, "disagree": 0}, "on_each_pair's_order": {"agree": 9, "disagree": 0, "too_close_to_tell": 1}, "mean_difference": -0.072, "mean_absolute_difference_as_percent_of_the_mean_size": 9.3, "mean_absolute_difference_in_changes_between_members_as_percent_of_their_mean_size": 7.5}}}, {"quantity": "energy per atom over the bulk metal, in eV", "methods_and_checks": ["Slab DFT in our DFT code, on the lowest flat and heaped clusters that a search with learned potentials and DFT found. Each semilocal method relaxed those, and any hybrid's or VASP's values are single points. A positive binding is a gain. One that breaks or much stretches a bond of the slab counts as reacted, and is used only where no other was found, or where most clusters react. A cluster is heaped if an atom sits on top of others, or stands over 1.2 Å above one and clearly further from the slab, so an upright one counts. Any other is called flat, and can be tilted, puckered or even three-dimensional. Either may be a saddle. This method missed our own marks against measurements. In r²SCAN+rVV10, dimers' binding on metals had a median error of 47% (0.09 eV; always guessing the measured median gives 34%), too strong in 6 of 14, with the right sign in 10 of 11 changes over 0.1 eV. Lone atoms' binding, nearly all on metals, had a median error of 26% (0.53 eV; always guessing the measured median gives 15%), too strong in 21 of 26, with the right sign in 48 of 62 changes over 0.1 eV. Whether the flat cluster of six is the lower gave the observed wetting in 50 of 59 pairs, and wrongly said 'wets' in 9 and 'does not wet' in 0, while guessing that metals alone are wetted gets 50. No nitride, silica or passivated face was among these. The search can miss a form's lowest cluster, and the slab, its mesh or a sheet's cell can be too small. A search of twice the effort from another seed, on 25 random pairs whose surface mostly stays intact, ended over 0.1 eV lower for 8 of 129 structures and as much higher for 1 (by at most 1.2 eV, or 11% of that one's binding against free atoms). It found 6 forms that the first hadn't, and missed 3. With a denser mesh (and a metal one layer thicker) or a wider sheet, the binding per atom of 12 clusters of four against free atoms moved by at most 0.09 eV (2%). Heaped less flat moved by at most 0.11 eV (10% of its mean size), but for one case whose new search missed the lowest heap, by 2.0 eV."], "members": [{"member": "2 atoms", "note": "Its own record lists doubts.", "PBEsol": -0.25, "r²SCAN+rVV10": -0.25, "RPBE": -0.24}, {"member": "3 atoms", "note": "Its own record lists doubts.", "PBEsol": -0.49, "r²SCAN+rVV10": -0.5, "RPBE": -0.46}, {"member": "4 atoms", "note": "Its own record lists doubts.", "PBEsol": -0.51, "r²SCAN+rVV10": -0.52, "RPBE": -0.47}, {"member": "5 atoms", "note": "Its own record lists doubts.", "PBEsol": -0.62, "r²SCAN+rVV10": -0.63, "RPBE": -0.58}, {"member": "6 atoms", "note": "Its own record lists doubts.", "PBEsol": -0.69, "r²SCAN+rVV10": -0.71, "RPBE": -0.65}], "agreement": {"margin": 0.04, "all methods": {"on_each_member's_sign": {"agree": 5, "disagree": 0}, "on_each_pair's_order": {"agree": 9, "disagree": 0, "too_close_to_tell": 1}}, "r²SCAN+rVV10 against PBEsol": {"on_each_member's_sign": {"agree": 5, "disagree": 0}, "on_each_pair's_order": {"agree": 9, "disagree": 0, "too_close_to_tell": 1}, "mean_difference": -0.01, "mean_absolute_difference_as_percent_of_the_mean_size": 2.0, "mean_absolute_difference_in_changes_between_members_as_percent_of_their_mean_size": 4.0}, "RPBE against PBEsol": {"on_each_member's_sign": {"agree": 5, "disagree": 0}, "on_each_pair's_order": {"agree": 9, "disagree": 0, "too_close_to_tell": 1}, "mean_difference": 0.032, "mean_absolute_difference_as_percent_of_the_mean_size": 6.2, "mean_absolute_difference_in_changes_between_members_as_percent_of_their_mean_size": 6.9}}}, {"quantity": "heaped less flat, for the whole cluster (positive if flat is lower), in eV", "methods_and_checks": ["Slab DFT in our DFT code, on the lowest flat and heaped clusters that a search with learned potentials and DFT found. Each semilocal method relaxed those, and any hybrid's or VASP's values are single points. A positive binding is a gain. One that breaks or much stretches a bond of the slab counts as reacted, and is used only where no other was found, or where most clusters react. A cluster is heaped if an atom sits on top of others, or stands over 1.2 Å above one and clearly further from the slab, so an upright one counts. Any other is called flat, and can be tilted, puckered or even three-dimensional. Either may be a saddle. This method missed our own marks against measurements. In r²SCAN+rVV10, dimers' binding on metals had a median error of 47% (0.09 eV; always guessing the measured median gives 34%), too strong in 6 of 14, with the right sign in 10 of 11 changes over 0.1 eV. Lone atoms' binding, nearly all on metals, had a median error of 26% (0.53 eV; always guessing the measured median gives 15%), too strong in 21 of 26, with the right sign in 48 of 62 changes over 0.1 eV. Whether the flat cluster of six is the lower gave the observed wetting in 50 of 59 pairs, and wrongly said 'wets' in 9 and 'does not wet' in 0, while guessing that metals alone are wetted gets 50. No nitride, silica or passivated face was among these. The search can miss a form's lowest cluster, and the slab, its mesh or a sheet's cell can be too small. A search of twice the effort from another seed, on 25 random pairs whose surface mostly stays intact, ended over 0.1 eV lower for 8 of 129 structures and as much higher for 1 (by at most 1.2 eV, or 11% of that one's binding against free atoms). It found 6 forms that the first hadn't, and missed 3. With a denser mesh (and a metal one layer thicker) or a wider sheet, the binding per atom of 12 clusters of four against free atoms moved by at most 0.09 eV (2%). Heaped less flat moved by at most 0.11 eV (10% of its mean size), but for one case whose new search missed the lowest heap, by 2.0 eV."], "members": [{"member": "4 atoms", "note": "Its own record lists doubts.", "PBEsol": 1.55, "r²SCAN+rVV10": 1.46, "RPBE": 1.22}, {"member": "5 atoms", "note": "Its own record lists doubts.", "PBEsol": 1.38, "r²SCAN+rVV10": 1.39, "RPBE": 1.17}, {"member": "6 atoms", "note": "Its own record lists doubts.", "PBEsol": 1.15, "r²SCAN+rVV10": 1.16, "RPBE": 1.05}], "agreement": {"margin": 0.05, "all methods": {"on_each_member's_sign": {"agree": 3, "disagree": 0}, "on_each_pair's_order": {"agree": 2, "disagree": 0, "too_close_to_tell": 1}}, "r²SCAN+rVV10 against PBEsol": {"on_each_member's_sign": {"agree": 3, "disagree": 0}, "on_each_pair's_order": {"agree": 3, "disagree": 0}, "mean_difference": -0.0233, "mean_absolute_difference_as_percent_of_the_mean_size": 2.7, "mean_absolute_difference_in_changes_between_members_as_percent_of_their_mean_size": 25.0}, "RPBE against PBEsol": {"on_each_member's_sign": {"agree": 3, "disagree": 0}, "on_each_pair's_order": {"agree": 2, "disagree": 0, "too_close_to_tell": 1}, "mean_difference": -0.213, "mean_absolute_difference_as_percent_of_the_mean_size": 15.7, "mean_absolute_difference_in_changes_between_members_as_percent_of_their_mean_size": 57.5}}}]}